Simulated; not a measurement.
{"series": "Reactions of GeH4 in the gas: insertion at Ge–H", "what_changes": "the other molecule", "about": "These values are gathered from the members' own records, and the series may have further members that aren't given here. A pair of members is compared in the methods that have both. The methods disagree on it if two put it in opposite orders, each by more than any stated margin, and it's otherwise too close to tell if one is within that margin. Signs are counted likewise. A percentage is null where the mean size is within the margin. Agreement between methods doesn't show that they're right.", "quantities": [{"quantity": "the reaction's enthalpy at 298 K, in kJ/mol", "methods_and_checks": ["Single points in def2-TZVPD in PySCF, on ωB97X-D3(BJ) structures (or in a few cases ωB97X-V's) that the learned potential OrbMol-v2 proposed, with harmonic thermal terms. Each is one reaction of free molecules in the gas, which was listed by rule, and the pair may react faster in another way. Against measurements on small molecules, ωB97M-V missed three of our five marks. Its reaction enthalpies are off by 7 kJ/mol on average (8%) in 27 cases with no transition metal, which passed, and by 20 (24%) in 14 with one, which missed. Its 16 rates of abstraction are off threefold on average, which passed. Its 12 other rates are off twentyfold, and their changes between like cases by 106%, which missed. The worst are its only two of transition metals: Ti(NMe2)4 with NH3 is ten million times too slow, for no known reason, and Fe(CO)4 with H2, which changes spin, 20,000 times too fast. Its 20 activation energies are off by 7 kJ/mol (42%), which missed. In that order CCSD(T), which lacks that Ti case, is off by 6%, 16%, elevenfold, eightfold and 21%. Four more cases have no calculated rate. Nearly all the rates are of silanes and germanes, and none is of Mo, W, Ru, Rh or Ir, nor of an exchange between centres, a silylation, an addition to an oxo or a transfer of O."], "members": [{"member": "GeH4 + GeH2 → GeH3GeH3", "note": "Its own record has doubts.", "ωB97M-V": -180.5, "PW6B95-D3(BJ)": -184.6, "PBE0-D3(BJ)": -201.0, "r²SCAN-D4": -205.0}, {"member": "GeH4 + SiCl2 → GeH3SiHCl2", "note": "Its own record has doubts.", "ωB97M-V": -139.4, "PW6B95-D3(BJ)": -146.8, "PBE0-D3(BJ)": -162.7, "r²SCAN-D4": -163.1}, {"member": "GeH4 + SiF2 → GeH3SiHF2", "note": "Its own record has doubts.", "ωB97M-V": -120.4, "PW6B95-D3(BJ)": -132.7, "PBE0-D3(BJ)": -147.6, "r²SCAN-D4": -152.4}, {"member": "GeH4 + SiH2 → GeH3SiH3", "note": "Its own record has doubts.", "ωB97M-V": -233.9, "PW6B95-D3(BJ)": -245.9, "PBE0-D3(BJ)": -258.5, "r²SCAN-D4": -263.6}, {"member": "GeH4 + SiHCl → GeH3SiH2Cl", "note": "Its own record has doubts.", "ωB97M-V": -189.6, "PW6B95-D3(BJ)": -198.6, "PBE0-D3(BJ)": -213.1, "r²SCAN-D4": -216.1}], "agreement": {"margin": 4.0, "all methods": {"on_each_member's_sign": {"agree": 5, "disagree": 0}, "on_each_pair's_order": {"agree": 10, "disagree": 0}}, "PW6B95-D3(BJ) against ωB97M-V": {"on_each_member's_sign": {"agree": 5, "disagree": 0}, "on_each_pair's_order": {"agree": 10, "disagree": 0}, "mean_difference": -8.96, "mean_absolute_difference_as_percent_of_the_mean_size": 5.2, "mean_absolute_difference_in_changes_between_members_as_percent_of_their_mean_size": 7.6}, "PBE0-D3(BJ) against ωB97M-V": {"on_each_member's_sign": {"agree": 5, "disagree": 0}, "on_each_pair's_order": {"agree": 10, "disagree": 0}, "mean_difference": -23.8, "mean_absolute_difference_as_percent_of_the_mean_size": 13.8, "mean_absolute_difference_in_changes_between_members_as_percent_of_their_mean_size": 5.3}, "r²SCAN-D4 against ωB97M-V": {"on_each_member's_sign": {"agree": 5, "disagree": 0}, "on_each_pair's_order": {"agree": 10, "disagree": 0}, "mean_difference": -27.3, "mean_absolute_difference_as_percent_of_the_mean_size": 15.8, "mean_absolute_difference_in_changes_between_members_as_percent_of_their_mean_size": 7.9}}}, {"quantity": "the enthalpy of the fastest path's highest saddle over the free reactants at 298 K, in kJ/mol", "methods_and_checks": ["Single points in def2-TZVPD in PySCF, on ωB97X-D3(BJ) structures (or in a few cases ωB97X-V's) that the learned potential OrbMol-v2 proposed, with harmonic thermal terms. Each is one reaction of free molecules in the gas, which was listed by rule, and the pair may react faster in another way. Against measurements on small molecules, ωB97M-V missed three of our five marks. Its reaction enthalpies are off by 7 kJ/mol on average (8%) in 27 cases with no transition metal, which passed, and by 20 (24%) in 14 with one, which missed. Its 16 rates of abstraction are off threefold on average, which passed. Its 12 other rates are off twentyfold, and their changes between like cases by 106%, which missed. The worst are its only two of transition metals: Ti(NMe2)4 with NH3 is ten million times too slow, for no known reason, and Fe(CO)4 with H2, which changes spin, 20,000 times too fast. Its 20 activation energies are off by 7 kJ/mol (42%), which missed. In that order CCSD(T), which lacks that Ti case, is off by 6%, 16%, elevenfold, eightfold and 21%. Four more cases have no calculated rate. Nearly all the rates are of silanes and germanes, and none is of Mo, W, Ru, Rh or Ir, nor of an exchange between centres, a silylation, an addition to an oxo or a transfer of O."], "members": [{"member": "GeH4 + GeH2 → GeH3GeH3", "note": "Its own record has doubts.", "ωB97M-V": -23.2, "PW6B95-D3(BJ)": -39.9, "PBE0-D3(BJ)": -50.2, "r²SCAN-D4": -58.2}, {"member": "GeH4 + SiCl2 → GeH3SiHCl2", "note": "Its own record has doubts.", "ωB97M-V": 91.0, "PW6B95-D3(BJ)": 74.7, "PBE0-D3(BJ)": 61.8, "r²SCAN-D4": 61.4}, {"member": "GeH4 + SiF2 → GeH3SiHF2", "note": "Its own record has doubts.", "ωB97M-V": 138.4, "PW6B95-D3(BJ)": 118.7, "PBE0-D3(BJ)": 106.6, "r²SCAN-D4": 101.7}, {"member": "GeH4 + SiHCl → GeH3SiH2Cl", "note": "Its own record has doubts.", "ωB97M-V": 15.8, "PW6B95-D3(BJ)": -0.5, "PBE0-D3(BJ)": -13.4, "r²SCAN-D4": -17.4}], "agreement": {"margin": 4.0, "all methods": {"on_each_member's_sign": {"agree": 3, "disagree": 1}, "on_each_pair's_order": {"agree": 6, "disagree": 0}}, "PW6B95-D3(BJ) against ωB97M-V": {"on_each_member's_sign": {"agree": 3, "disagree": 0, "too_close_to_tell": 1}, "on_each_pair's_order": {"agree": 6, "disagree": 0}, "mean_difference": -17.2, "mean_absolute_difference_as_percent_of_the_mean_size": 25.7, "mean_absolute_difference_in_changes_between_members_as_percent_of_their_mean_size": 1.9}, "PBE0-D3(BJ) against ωB97M-V": {"on_each_member's_sign": {"agree": 3, "disagree": 1}, "on_each_pair's_order": {"agree": 6, "disagree": 0}, "mean_difference": -29.3, "mean_absolute_difference_as_percent_of_the_mean_size": 43.7, "mean_absolute_difference_in_changes_between_members_as_percent_of_their_mean_size": 2.6}, "r²SCAN-D4 against ωB97M-V": {"on_each_member's_sign": {"agree": 3, "disagree": 1}, "on_each_pair's_order": {"agree": 6, "disagree": 0}, "mean_difference": -33.6, "mean_absolute_difference_as_percent_of_the_mean_size": 50.1, "mean_absolute_difference_in_changes_between_members_as_percent_of_their_mean_size": 4.1}}}]}